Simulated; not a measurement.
{"material": "I4/mmm Gd₂BiO₂(001) on P-6m2 GaSe(0001)", "family": "metals on semiconductors and insulators", "design": {"substrate": "GaSe", "film": "Gd2BiO2", "fit": 1}, "method": "One abrupt interface between two stoichiometric slabs in vacuum, at 0 K, with the film strained to the substrate. Each crystal was relaxed beforehand in r²SCAN+rVV10 in VASP. The learned potential PET-MAD ranked its faces and endings, and with D3 chose the arrangement, and but for a ferromagnet set the film's thinning and inner displacements and each slab's far face, which DFT holds as they are. r²SCAN+rVV10 in our DFT code (PAW, 480 eV, dipole correction) relaxed up to 6 Å on each side of the interface, and the same atoms of each slab alone, for up to three pairs of endings. The values are those of the pair with the highest work of separation less what its two cuts cost in the potential. Band edges are those of the unstrained bulk crystals in HSE06, plus any spin–orbit shift from r²SCAN in VASP, lined up by the atoms' potentials in each slab's middle, and followed to the interface along any field there.", "check_against_measurements": {"summary": "The barriers were compared with published measurements on 249 pairs, whatever face was measured and with a pair's two barriers related by its measured gap, and were 0.45 eV off for electrons and 0.53 for holes (root mean square), with the largest misses on wide gaps. Their differences between two substrates under one metal beat predicting none, though for electrons only narrowly without the gaps of over 5 eV, but those between two metals on one substrate didn't: they were 0.44 eV off against 0.38, though 70% of those measured at 0.2 eV or more had the right sign. The works were compared with those of 62 pairs, mostly from liquid drops on ceramics or glass and then raised by 28% (the median by which the solid metals' calculated surface energies exceed their liquids' measured surface tensions), and were 0.76 J/m² too high on average, most of all on nitrides, SiC and diamond, and their differences were worse than predicting none (1.04 against 0.54 J/m²). The dipole is unchecked. Where two metals' barriers were calculated to differ by 0.65 eV or more, the measured difference was typically a third of that, so a ranking of metals is the calculation's, and may not hold in real contacts. The 25 electron barriers that were calculated at 0.6 eV or less, with 1.5 eV or more for holes, were 0.5 eV too low on average. About a fifth of the library was added after this comparison: most of its magnets, ordered alloys and semimetals, every crystal of over 24 atoms, and those with Pr, Nd or a noble gas. Eleven electron barriers with those metals, seven of them Cr's, were then 0.77 eV off, or 0.43 without Cr on BN, which was 2.2 eV too low. Three more were stopped unfinished.", "properties": {"electron barrier": {"bar": "missed, with an error in a change of substrate of 0.63 eV, against a bar of 0.40 and 1.31 for predicting no change", "least_change_taken_as_resolved": "0.65 eV"}, "hole barrier": {"bar": "missed, with an error in a change of substrate of 0.80 eV, against a bar of 0.40 and 1.71 for predicting no change", "least_change_taken_as_resolved": "0.8 eV"}}, "failed": {"a barrier's change between two metals on one substrate": "an error of 0.44 eV, against a bar of 0.40 and 0.38 for predicting no change", "work of separation": "an error in a change of 1.04 J/m², against a bar of 0.45 and 0.54 for predicting no change"}}, "warnings": ["The 4f electrons of Gd are held in the core, as for a trivalent atom.", "Nothing tests whether the two crystals would react, or whether this interface could be grown. Other faces, endings or oxygen contents can give very different values."], "caution": "Some of these results are doubtful; see the notes after them.", "substrate": {"formula": "GaSe", "space_group": "P-6m2", "lattice_lengths_A": [3.76, 3.76, 16.028], "face": "(0001)", "cells_in_the_ending": 1, "outer_planes_before_relaxing": "Se, Ga at 1.2 Å", "hse06_gap_eV": 1.78, "spin_orbit_coupling_included": true, "bare_ionisation_energy_eV": 5.43, "bare_electron_affinity_eV": 3.65}, "film": {"formula": "Gd2BiO2", "space_group": "I4/mmm", "lattice_lengths_A": [3.882, 3.882, 13.511], "face": "(001)", "cells_in_the_ending": 1, "outer_planes_before_relaxing": "Gd, O₂ at 1.1 Å, Gd at 2.3 Å", "bare_work_function_eV": 4.04}, "fit": "5 cells of Gd₂BiO₂(001) on 6 of GaSe(0001), with [010] along [11-20], in 73.5 Å² and 146 atoms; the film is strained by +0.7% and −3.1% in the plane and +0.8% along its normal", "values": {"electron_barrier_eV": 0.78, "hole_barrier_eV": 1.0, "work_of_separation_J_per_m2": 1.76, "shortest_distance_across_A": 2.85, "interface_dipole_eV": -0.39}, "standard_errors": {"electron_barrier_eV": 0.01, "hole_barrier_eV": 0.01}, "definitions": {"electron_barrier_eV": "The substrate's conduction edge less the Fermi level.", "hole_barrier_eV": "The Fermi level less the substrate's valence edge.", "work_of_separation_J_per_m2": "The energy to part the interface into two relaxed slabs, with the film still strained.", "shortest_distance_across_A": "The shortest distance between an atom of the substrate and one of the film.", "interface_dipole_eV": "How far joining raises the film's levels against the substrate's, from where a common vacuum level puts them.", "standard_errors": "Rough allowances for tied endings, a field in a slab or charge in r²SCAN's bands. They aren't statistical, and leave out the method's own error."}, "search": ["the learned potential PET-MAD, with D3's dispersion, relaxed 32 placings of 4 pairs of endings, and has a work of separation of 1.71 J/m² for this one", "GaSe ends, before relaxing and in one cell of its face, in Se, Ga at 1.2 Å", "Gd₂BiO₂ ends, before relaxing and in one cell of its face, in Gd, O₂ at 1.1 Å, Gd at 2.3 Å", "the potential has no spin, and was given Y in place of Gd"], "other_endings": ["in the same DFT with GaSe ending in another arrangement of the same planes, which ranks 0.00 J/m² behind: electron barrier 0.77 eV, hole barrier 1.01 eV, dipole −0.38 eV and work of separation 1.75 J/m²", "in the same DFT with Gd₂BiO₂ ending in Bi, Gd at 2.3 Å, which ranks 1.48 J/m² behind: electron barrier 1.44 eV, hole barrier 0.34 eV, dipole +0.11 eV and work of separation 0.24 J/m²", "another pair of endings ties with the first, in this ranking or in the potential's alone, so its values could have come first"], "bonding": "shortest distance across 2.85 Å (Gd–Se, the film's atom first); contacts within 1.17 times their covalent radii and 0.7 Å of both atoms' shortest: Gd–Se 19.1 per nm² at 2.85–3.47 Å, Gd–Ga 1.4 per nm² at 3.64 Å", "structure": {"cell_A": [[3.76, 0.0, 0.0], [0.0, 19.536, 0.0], [0.0, 0.0, 56.0]], "symbols": "Se Ga Ga Se Se Ga Ga Se Se Ga Ga Se Se Ga Ga Se Se Ga Ga Se Se Ga Ga Se Se Ga Ga Se Se Ga Ga Se Se Ga Ga Se Se Ga Ga Se Se Ga Ga Se Se Ga Ga Se Se Ga Ga Se Se Ga Ga Se Se Ga Ga Se Se Ga Ga Se Se Ga Ga Se Se Ga Ga Se Se Ga Ga Se Se Ga Ga Se Se Ga Ga Se Se Ga Ga Se Se Ga Ga Se Se Ga Ga Se Bi Gd O O Gd Bi Gd O O Gd Bi Gd O O Gd Bi Gd O O Gd Bi Gd O O Gd Bi Gd O O Gd Bi Gd O O Gd Bi Gd O O Gd Bi Gd O O Gd Bi Gd O O Gd", "substrate_atoms": 96, "positions_from_the_learned_potential_A": [[3.76, 0.0, 6.65], [3.76, 2.17, 7.82], [0.0, 2.17, 10.26], [0.0, 0.0, 11.42], [1.88, 1.09, 14.68], [0.0, 0.0, 15.84], [0.0, 0.0, 18.27], [1.88, 1.09, 19.43], [0.0, 0.0, 22.7], [0.0, 2.17, 23.86], [0.0, 2.17, 26.29], [0.0, 0.0, 27.44], [1.88, 1.09, 30.71], [3.76, 19.53, 31.79], [0.12, 19.36, 34.24], [2.0, 0.85, 35.6], [1.88, 3.26, 6.65], [1.88, 5.43, 7.82], [1.88, 5.43, 10.26], [1.88, 3.26, 11.42], [0.0, 4.34, 14.68], [1.88, 3.26, 15.84], [1.88, 3.26, 18.27], [0.0, 4.34, 19.43], [1.88, 3.26, 22.7], [1.88, 5.43, 23.86], [1.88, 5.43, 26.29], [1.88, 3.26, 27.44], [0.0, 4.34, 30.71], [1.88, 3.24, 31.77], [1.96, 2.91, 34.16], [0.08, 3.93, 35.26], [3.76, 6.52, 6.65], [3.76, 8.69, 7.82], [0.0, 8.68, 10.26], [0.0, 6.51, 11.42], [1.88, 7.6, 14.68], [0.0, 6.51, 15.84], [0.0, 6.51, 18.27], [1.88, 7.6, 19.43], [0.0, 6.51, 22.7], [0.0, 8.68, 23.86], [0.0, 8.68, 26.29], [0.0, 6.51, 27.44], [1.88, 7.6, 30.71], [0.0, 6.57, 31.89], [0.07, 6.38, 34.48], [1.96, 6.66, 36.13], [1.88, 9.77, 6.65], [1.88, 11.94, 7.82], [1.88, 11.94, 10.26], [1.88, 9.77, 11.42], [0.0, 10.85, 14.68], [1.88, 9.77, 15.84], [1.88, 9.77, 18.27], [0.0, 10.85, 19.43], [1.88, 9.77, 22.7], [1.88, 11.94, 23.86], [1.88, 11.94, 26.29], [1.88, 9.77, 27.44], [0.0, 10.85, 30.71], [1.87, 9.84, 32.0], [1.63, 10.79, 34.29], [1.99, 10.21, 36.57], [3.76, 13.03, 6.65], [3.76, 15.2, 7.82], [0.0, 15.19, 10.26], [0.0, 13.02, 11.42], [1.88, 14.11, 14.68], [0.0, 13.02, 15.84], [0.0, 13.02, 18.27], [1.88, 14.11, 19.43], [0.0, 13.02, 22.7], [0.0, 15.2, 23.86], [0.0, 15.2, 26.29], [0.0, 13.02, 27.44], [1.88, 14.11, 30.71], [3.76, 13.08, 31.9], [3.47, 12.42, 34.18], [2.25, 14.18, 36.07], [1.88, 16.28, 6.65], [1.88, 18.45, 7.82], [1.88, 18.45, 10.26], [1.88, 16.28, 11.42], [0.0, 17.37, 14.68], [1.88, 16.28, 15.84], [1.88, 16.28, 18.27], [0.0, 17.37, 19.43], [1.88, 16.28, 22.7], [1.88, 18.45, 23.86], [1.88, 18.45, 26.29], [1.88, 16.28, 27.44], [0.0, 17.37, 30.71], [1.89, 16.19, 31.85], [2.07, 15.87, 34.33], [0.17, 17.24, 35.36], [2.02, 10.28, 49.35], [0.14, 12.23, 46.88], [0.14, 10.28, 45.79], [2.02, 12.23, 45.72], [2.02, 10.28, 44.66], [0.15, 12.23, 42.44], [2.04, 14.12, 40.27], [2.03, 12.22, 39.16], [0.14, 10.31, 39.24], [0.16, 12.13, 38.01], [2.02, 6.37, 49.35], [0.14, 8.33, 46.88], [0.14, 6.37, 45.79], [2.02, 8.33, 45.72], [2.02, 6.38, 44.66], [0.15, 8.33, 42.44], [2.02, 10.31, 40.35], [2.02, 8.37, 39.23], [0.14, 6.44, 39.1], [0.14, 8.45, 38.07], [2.02, 2.47, 49.35], [0.14, 4.42, 46.88], [0.14, 2.47, 45.79], [2.02, 4.42, 45.72], [2.02, 2.47, 44.66], [0.15, 4.42, 42.44], [2.02, 6.46, 40.3], [2.02, 4.46, 39.14], [0.14, 2.49, 38.95], [0.14, 4.56, 38.09], [2.02, 18.09, 49.35], [0.14, 0.51, 46.88], [0.14, 18.1, 45.79], [2.02, 0.51, 45.72], [2.02, 18.1, 44.66], [0.15, 0.51, 42.44], [2.02, 2.49, 40.23], [2.02, 0.5, 39.13], [0.15, 18.04, 38.97], [0.14, 0.48, 38.06], [2.02, 14.19, 49.35], [0.14, 16.14, 46.88], [0.14, 14.19, 45.79], [2.02, 16.14, 45.72], [2.02, 14.19, 44.66], [0.15, 16.14, 42.44], [2.03, 18.03, 40.23], [2.04, 16.09, 39.11], [0.16, 14.11, 39.1], [0.15, 15.98, 38.03]], "relaxed_positions_A": [[3.76, 0.0, 6.65], [3.76, 2.17, 7.82], [0.0, 2.17, 10.26], [0.0, 0.0, 11.42], [1.88, 1.09, 14.68], [0.0, 0.0, 15.84], [0.0, 0.0, 18.27], [1.88, 1.09, 19.43], [0.0, 0.0, 22.7], [0.0, 2.17, 23.86], [0.0, 2.17, 26.29], [0.0, 0.0, 27.44], [1.88, 1.09, 30.71], [3.75, 19.53, 31.8], [0.19, 19.26, 34.2], [2.07, 0.78, 35.5], [1.88, 3.26, 6.65], [1.88, 5.43, 7.82], [1.88, 5.43, 10.26], [1.88, 3.26, 11.42], [0.0, 4.34, 14.68], [1.88, 3.26, 15.84], [1.88, 3.26, 18.27], [0.0, 4.34, 19.43], [1.88, 3.26, 22.7], [1.88, 5.43, 23.86], [1.88, 5.43, 26.29], [1.88, 3.26, 27.44], [0.0, 4.34, 30.71], [1.89, 3.26, 31.79], [1.98, 3.01, 34.17], [0.11, 3.96, 35.24], [3.76, 6.52, 6.65], [3.76, 8.69, 7.82], [0.0, 8.68, 10.26], [0.0, 6.51, 11.42], [1.88, 7.6, 14.68], [0.0, 6.51, 15.84], [0.0, 6.51, 18.27], [1.88, 7.6, 19.43], [0.0, 6.51, 22.7], [0.0, 8.68, 23.86], [0.0, 8.68, 26.29], [0.0, 6.51, 27.44], [1.88, 7.6, 30.71], [0.0, 6.63, 32.04], [0.13, 7.51, 34.46], [2.05, 6.74, 36.1], [1.88, 9.77, 6.65], [1.88, 11.94, 7.82], [1.88, 11.94, 10.26], [1.88, 9.77, 11.42], [0.0, 10.85, 14.68], [1.88, 9.77, 15.84], [1.88, 9.77, 18.27], [0.0, 10.85, 19.43], [1.88, 9.77, 22.7], [1.88, 11.94, 23.86], [1.88, 11.94, 26.29], [1.88, 9.77, 27.44], [0.0, 10.85, 30.71], [1.9, 9.82, 32.0], [0.89, 9.94, 34.34], [2.07, 10.36, 36.47], [3.76, 13.03, 6.65], [3.76, 15.2, 7.82], [0.0, 15.19, 10.26], [0.0, 13.02, 11.42], [1.88, 14.11, 14.68], [0.0, 13.02, 15.84], [0.0, 13.02, 18.27], [1.88, 14.11, 19.43], [0.0, 13.02, 22.7], [0.0, 15.2, 23.86], [0.0, 15.2, 26.29], [0.0, 13.02, 27.44], [1.88, 14.11, 30.71], [3.75, 13.03, 31.88], [3.85, 12.33, 34.22], [1.97, 13.75, 35.58], [1.88, 16.28, 6.65], [1.88, 18.45, 7.82], [1.88, 18.45, 10.26], [1.88, 16.28, 11.42], [0.0, 17.37, 14.68], [1.88, 16.28, 15.84], [1.88, 16.28, 18.27], [0.0, 17.37, 19.43], [1.88, 16.28, 22.7], [1.88, 18.45, 23.86], [1.88, 18.45, 26.29], [1.88, 16.28, 27.44], [0.0, 17.37, 30.71], [1.88, 16.22, 31.81], [1.91, 15.77, 34.21], [0.03, 17.07, 35.29], [2.07, 10.37, 49.39], [0.18, 12.33, 46.93], [0.19, 10.37, 45.83], [2.07, 12.33, 45.76], [2.07, 10.38, 44.7], [0.2, 12.33, 42.49], [2.08, 14.19, 40.29], [2.07, 12.3, 39.15], [0.18, 10.38, 39.19], [0.2, 12.19, 37.96], [2.07, 6.47, 49.39], [0.18, 8.42, 46.93], [0.19, 6.47, 45.83], [2.07, 8.42, 45.76], [2.07, 6.47, 44.7], [0.2, 8.42, 42.49], [2.07, 10.36, 40.35], [2.07, 8.44, 39.21], [0.2, 6.53, 39.1], [0.19, 8.5, 37.96], [2.07, 2.56, 49.39], [0.18, 4.51, 46.93], [0.19, 2.56, 45.83], [2.07, 4.51, 45.76], [2.07, 2.56, 44.7], [0.2, 4.51, 42.49], [2.08, 6.53, 40.31], [2.08, 4.55, 39.12], [0.2, 2.59, 38.96], [0.2, 4.67, 38.0], [2.07, 18.19, 49.39], [0.18, 0.6, 46.93], [0.19, 18.19, 45.83], [2.07, 0.61, 45.76], [2.07, 18.19, 44.7], [0.2, 0.61, 42.49], [2.08, 2.6, 40.26], [2.08, 0.61, 39.12], [0.2, 18.17, 38.96], [0.2, 0.63, 37.99], [2.07, 14.28, 49.39], [0.18, 16.23, 46.93], [0.19, 14.28, 45.83], [2.07, 16.23, 45.76], [2.07, 14.28, 44.7], [0.2, 16.23, 42.49], [2.08, 18.18, 40.29], [2.09, 16.21, 39.12], [0.2, 14.22, 39.02], [0.21, 16.14, 38.05]], "largest_force_eV_per_A": 0.06}, "notes_on_the_results": {"known_limit": "The crystals have begun to react or mix, which the values include, where atoms have lost at least half of their shortest bonds to their own crystal and are bonded to the other: 1 Se of GaSe (from Ga to Gd). Against measurements of liquid metals on crystals with a gap, this method's works of separation did worse than predicting no change. They are those of ideal, clean faces, and can be many times the measured ones, above all on diamond, SiC and nitrides. Where our DFT code holds a lanthanide's 4f shell in the core, it uses pslibrary's PAW files with an added f projector. That projector was set by agreement with VASP, so a repeat in VASP isn't wholly independent. Where a line on other endings gives only their values, their warnings weren't printed. Such an ending may have a field, charge in its bands, next to no gap or rearranged atoms, as about half of those in a test of junctions did.", "warnings": ["The interface has rearranged, moving an atom of Se in GaSe by 2.4 Å. The work includes that, and another search could end elsewhere."]}, "run_times": ["structure search with the learned potential PET-MAD and D3 (146 atoms): 288 s on 16 vCPUs (AMD EPYC).", "r²SCAN+rVV10 potentials and edges of a bulk crystal in our DFT code (8 atoms): 5 s on 16 vCPUs (AMD EPYC).", "HSE06 band edges of a bulk crystal in our DFT code (8 atoms): 9 s on 16 vCPUs (AMD EPYC).", "r²SCAN+rVV10 relaxation of a slab in our DFT code, 8 runs (50 to 146 atoms): 307 to 8,895 s each on 16 vCPUs (AMD EPYC, Intel Xeon).", "r²SCAN+rVV10 single point of a slab in our DFT code, 3 runs (146 atoms): 811 to 1,025 s each on 60 vCPUs (AMD EPYC).", "r²SCAN+rVV10 relaxation of a slab in our DFT code, 2 runs (96 atoms): 68 to 154 s each on 16 vCPUs (AMD EPYC, Intel Xeon).", "r²SCAN+rVV10 single point of a slab in our DFT code, 2 runs (96 atoms): 147 to 172 s each on 16 vCPUs (AMD EPYC, Intel Xeon).", "r²SCAN+rVV10 single point of a slab in our DFT code, 2 runs (50 atoms): 120 to 122 s each on 16 vCPUs (AMD EPYC)."]}